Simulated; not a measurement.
{"step": "NH2NH* → NH2* + NH*", "face": "Ru(10-11)", "method": "r²SCAN+rVV10 single points in two plane-wave PAW programs, our DFT code and VASP 6.6.1 (at 600 eV, mostly on its GW or hard potentials, with real-space projectors and from a rough start in RPBE), on a saddle and the minima on its two sides, as rev-vdW-DF2 made them from a learned potential's path. They share the slab of 56 atoms, the k-mesh and the smearing. Both values are without spin, so that they can be compared. rev-vdW-DF2 found no moment at the saddle, though r²SCAN may have a lower, magnetic state. The minima needn't be the lowest states of the reactants and products, and a star marks what is adsorbed. This tests the programs, and says nothing of the functional's own error.", "bonded": {"before": "N to 2 Ru; N to 1 Ru", "top": "N to 2 Ru; N to 1 Ru", "after": "N to 3 Ru; N to 2 Ru"}, "top_above_the_minimum_before_it_eV": {"our DFT code": 0.606, "VASP": 0.606, "difference": "0.000 eV, 0.0% of their mean size"}, "top_above_the_minimum_after_it_eV": {"our DFT code": 2.25, "VASP": 2.249, "difference": "0.001 eV, 0.0% of their mean size"}, "run_times": ["r²SCAN+rVV10 single point on a slab in our DFT code, with a search for lower electronic states, 3 runs (61 atoms): 114 to 345 s each on 16 vCPUs (AMD EPYC, Intel Xeon)."]}